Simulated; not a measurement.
{"material": "I4/mmm Ba₂HfS₄(001) on F-43m CdS(110)", "family": "junctions of semiconductors and insulators", "design": {"substrate": "CdS F-43m", "film": "Ba2HfS4", "fit": 1}, "method": "One abrupt interface between two stoichiometric slabs in vacuum, at 0 K, with the film strained to the substrate. Indices are on the axes of each space group's standard setting. Each crystal was relaxed beforehand in r²SCAN+rVV10 in VASP. The learned potential PET-MAD ranked its faces and endings, and with D3 chose the arrangement, and but for magnetic metals and some other magnets set the film's thinning and inner displacements and each slab's far face, which DFT holds as they are. r²SCAN+rVV10 in our DFT code (PAW, 480 eV, dipole correction) relaxed up to 6 Å on each side of the interface, and the same atoms of each slab alone, for up to three pairs of endings. The values are those of the pair with the highest work of separation less the cost of its two cuts, which is the potential's less what the bare slabs gain in DFT. Band edges are those of the unstrained bulk crystals in HSE06, plus any spin–orbit shift from r²SCAN in VASP, lined up by the atoms' potentials in each slab's middle, and followed to the interface along any field there.", "check_against_measurements": {"summary": "The valence offsets were compared with published measurements on 103 pairs, whatever face was measured, and the conduction offsets on 40, many of them derived from measured gaps. They were 0.91 and 0.93 eV off (root mean square). Half of the valence offsets were within 0.38 eV, but 19 missed by over 1 eV, and the worst by 3.9 eV. Sorted afterwards, those with a face that is said to be made neutral by a partly filled plane, or with a warning of a field, did no better than predicting no change, and those with a gap of over 6 eV were about 1.2 eV off. The work and the dipole are unchecked. About a fifth of the library was added after this comparison: most of its magnets, ordered alloys and semimetals, every crystal of over 24 atoms, and those with Pr, Nd or a noble gas.", "properties": {"valence offset": {"bar": "missed, with a mean error in a change of 0.92 eV, against a bar of 0.35 and 1.76 for predicting no change", "least_change_taken_as_resolved": "0.95 eV"}, "conduction offset": {"bar": "missed, with a mean error in a change of 0.70 eV, against a bar of 0.35 and 1.42 for predicting no change", "least_change_taken_as_resolved": "0.95 eV"}}}, "known_limit": "Our DFT code often warns that a k-mesh, which is shifted off Γ, lacks the crystal's symmetry. For 107 bulk crystals with that warning, the HSE06 gaps were within 0.1 eV of VASP's. Its effect on the slabs is untested.", "warnings": ["Nothing tests how far the two crystals would react in time, or whether this interface could be grown. Other faces, endings or oxygen contents can give very different values."], "substrate": {"formula": "CdS", "space_group": "F-43m", "lattice_lengths_A": [5.862, 5.862, 5.862], "face": "(110)", "cells_in_the_ending": 1, "outer_planes_before_relaxing": "CdS, CdS at 2.1 Å", "on_the_relaxed_bare_face": "each element's outermost atom lies at a depth of 0.0 Å for S and 0.7 Å for Cd", "hse06_gap_eV": 2.11, "r2scan_rvv10_gap_without_spin_orbit_coupling_eV": 1.5, "spin_orbit_coupling_included": true, "bare_ionisation_energy_eV": 6.69, "bare_electron_affinity_eV": 4.58}, "film": {"formula": "Ba2HfS4", "space_group": "I4/mmm", "lattice_lengths_A": [4.922, 4.922, 15.737], "face": "(001)", "cells_in_the_ending": 1, "outer_planes_before_relaxing": "S, Ba at 0.3 Å, HfS₂ at 2.6 Å", "on_the_relaxed_bare_face": "each element's outermost atom lies at a depth of 0.0 Å for S, 0.4 Å for Ba and 2.5 Å for Hf", "note": "The lattice lengths are the unstrained crystal's, and the bare levels the strained film's.", "hse06_gap_eV": 1.62, "r2scan_rvv10_gap_without_spin_orbit_coupling_eV": 1.15, "spin_orbit_coupling_included": true, "bare_ionisation_energy_eV": 4.85, "bare_electron_affinity_eV": 3.23}, "fit": "5 cells of Ba₂HfS₄(001) on 5 of CdS(110), with [1-10] along [1-1-2], in 121.5 Å² and 215 atoms; the film is strained by +4.8% and −4.3% in the plane and +0.2% along its normal", "values": {"valence_offset_eV": 0.31, "conduction_offset_eV": -0.18, "work_of_separation_J_per_m2": 0.5, "shortest_distance_across_A": 2.56, "interface_dipole_eV": -1.54, "alignment": "straddling (type I), with the lower conduction edge in Ba₂HfS₄ and the higher valence edge in Ba₂HfS₄"}, "standard_errors": {}, "definitions": {"valence_offset_eV": "The film's valence edge less the substrate's.", "conduction_offset_eV": "The film's conduction edge less the substrate's.", "work_of_separation_J_per_m2": "The energy to part the interface into two relaxed slabs, with the film still strained.", "shortest_distance_across_A": "The shortest distance between an atom of the substrate and one of the film.", "interface_dipole_eV": "How far joining raises the film's levels against the substrate's, from where a common vacuum level puts them."}, "search": ["the learned potential PET-MAD, with D3's dispersion, relaxed 32 placings, and has a work of separation of 0.52 J/m² for this one", "CdS ends, before relaxing and in one cell of its face, in CdS, CdS at 2.1 Å", "Ba₂HfS₄ ends, before relaxing and in one cell of its face, in S, Ba at 0.3 Å, HfS₂ at 2.6 Å"], "other_endings": [], "bonding": "shortest distance across 2.56 Å (S–Cd, the film's atom first); contacts within 1.17 times their covalent radii and 0.7 Å of both atoms' shortest: S–Cd 2.5 per nm² at 2.56–2.63 Å, Ba–S 4.1 per nm² at 3.08–3.53 Å, Ba–Cd 1.6 per nm² at 3.78–3.97 Å", "structure": {"cell_A": [[4.145, 5.862, 0.0], [-12.435, 11.724, 0.0], [0.0, 0.0, 57.6]], "symbols": "Cd S Cd S Cd S Cd S Cd S Cd S Cd S Cd S Cd S Cd S Cd S Cd S Cd S Cd S Cd S Cd S Cd S Cd S Cd S Cd S Cd S Cd S Cd S Cd S Cd S Cd S Cd S Cd S Cd S Cd S Cd S Cd S Cd S Cd S Cd S Cd S Cd S Cd S Cd S Cd S Cd S Cd S Cd S Cd S Cd S Cd S Cd S Cd S Cd S Cd S Cd S Cd S Cd S Cd S Cd S S Ba Hf S S Ba S S Ba Hf S S Ba S S Ba Hf S S Ba S S Ba Hf S S Ba S S Ba Hf S S Ba S S Ba Hf S S Ba S S Ba Hf S S Ba S S Ba Hf S S Ba S S Ba Hf S S Ba S S Ba Hf S S Ba S S Ba Hf S S Ba S S Ba Hf S S Ba S S Ba Hf S S Ba S S Ba Hf S S Ba S S Ba Hf S S Ba S", "substrate_atoms": 110, "positions_from_the_learned_potential_A": [[-8.28, 12.17, 7.33], [-6.21, 13.31, 6.68], [-6.21, 14.69, 8.78], [-8.28, 16.14, 8.95], [-8.29, 11.77, 11.01], [-6.21, 13.23, 10.92], [-6.22, 14.66, 13.02], [-8.29, 16.12, 13.02], [-8.29, 11.72, 15.1], [-6.22, 13.19, 15.1], [-6.22, 14.66, 17.17], [-8.29, 16.12, 17.17], [-8.29, 11.72, 19.24], [-6.22, 13.19, 19.24], [-6.22, 14.66, 21.31], [-8.29, 16.12, 21.31], [-8.39, 11.83, 23.23], [-6.26, 13.17, 23.4], [-6.21, 14.52, 25.6], [-8.17, 16.14, 25.32], [-8.15, 11.84, 26.53], [-6.36, 13.1, 27.64], [-4.14, 6.3, 7.33], [-2.06, 7.45, 6.68], [-2.07, 8.83, 8.78], [-4.14, 10.28, 8.95], [-4.14, 5.91, 11.01], [-2.07, 7.37, 10.92], [-2.07, 8.79, 13.02], [-4.15, 10.26, 13.02], [-4.15, 5.86, 15.1], [-2.07, 7.33, 15.1], [-2.07, 8.79, 17.17], [-4.15, 10.26, 17.17], [-4.15, 5.86, 19.24], [-2.07, 7.33, 19.24], [-2.07, 8.79, 21.31], [-4.15, 10.26, 21.31], [-4.09, 5.83, 23.4], [-2.03, 7.34, 23.38], [-2.06, 8.88, 25.4], [-4.27, 10.14, 25.46], [-4.28, 6.18, 27.52], [-2.12, 7.52, 27.51], [-4.14, 12.17, 7.33], [-6.21, 7.45, 6.68], [-6.21, 8.83, 8.78], [-8.28, 10.28, 8.95], [-4.14, 11.77, 11.01], [-6.21, 7.37, 10.92], [-6.22, 8.79, 13.02], [-8.29, 10.26, 13.02], [-4.15, 11.72, 15.1], [-6.22, 7.33, 15.1], [-6.22, 8.79, 17.17], [-8.29, 10.26, 17.17], [-4.15, 11.72, 19.24], [-6.22, 7.33, 19.24], [-6.22, 8.79, 21.31], [-8.29, 10.26, 21.31], [-4.22, 11.67, 23.42], [-6.23, 7.17, 23.26], [-6.23, 8.54, 25.37], [-8.3, 9.98, 25.04], [-4.46, 11.43, 27.62], [-6.58, 7.17, 27.41], [0.01, 0.44, 7.33], [-10.36, 13.31, 6.68], [2.08, 2.96, 8.78], [0.01, 4.42, 8.95], [0.0, 0.05, 11.01], [-10.36, 13.23, 10.92], [2.07, 2.93, 13.02], [0.0, 4.4, 13.02], [0.0, 0.0, 15.1], [-10.36, 13.19, 15.1], [2.07, 2.93, 17.17], [0.0, 4.4, 17.17], [0.0, 0.0, 19.24], [-10.36, 13.19, 19.24], [2.07, 2.93, 21.31], [0.0, 4.4, 21.31], [-0.0, 0.09, 23.27], [-10.4, 13.32, 23.46], [2.11, 3.15, 25.55], [0.13, 4.7, 25.66], [0.26, 0.53, 26.76], [-10.02, 13.18, 27.4], [0.01, 6.3, 7.33], [2.08, 7.45, 6.68], [-2.07, 2.96, 8.78], [-4.14, 4.42, 8.95], [0.0, 5.91, 11.01], [2.08, 7.37, 10.92], [-2.07, 2.93, 13.02], [-4.15, 4.4, 13.02], [0.0, 5.86, 15.1], [2.07, 7.33, 15.1], [-2.07, 2.93, 17.17], [-4.15, 4.4, 17.17], [0.0, 5.86, 19.24], [2.07, 7.33, 19.24], [-2.07, 2.93, 21.31], [-4.15, 4.4, 21.31], [0.07, 5.91, 23.39], [2.11, 7.45, 23.47], [-1.94, 3.2, 25.49], [-4.12, 4.49, 25.57], [0.21, 6.58, 27.48], [-1.65, 1.81, 27.61], [-5.23, 10.66, 50.92], [-7.3, 7.73, 50.5], [-5.23, 10.66, 48.4], [-4.82, 8.32, 48.33], [-7.72, 10.08, 48.37], [-7.3, 7.73, 46.12], [-5.23, 10.66, 45.8], [-7.3, 7.73, 43.04], [-5.23, 10.66, 42.72], [-7.3, 7.73, 40.48], [-7.72, 10.08, 40.48], [-4.82, 8.32, 40.48], [-5.23, 10.66, 38.23], [-7.3, 7.73, 37.92], [-5.23, 10.66, 35.15], [-7.3, 7.73, 34.84], [-5.21, 10.69, 32.59], [-5.57, 13.03, 32.24], [-2.75, 11.3, 32.62], [-7.15, 7.87, 30.34], [-5.04, 10.39, 29.92], [-6.06, 15.35, 50.92], [-8.13, 12.42, 50.5], [-6.06, 15.35, 48.4], [-5.65, 13.0, 48.33], [-8.55, 14.77, 48.37], [-8.13, 12.42, 46.12], [-6.06, 15.35, 45.8], [-8.13, 12.42, 43.04], [-6.06, 15.35, 42.72], [-8.13, 12.42, 40.48], [-8.54, 14.77, 40.48], [-5.64, 13.01, 40.48], [-6.06, 15.35, 38.23], [-8.13, 12.42, 37.92], [-6.06, 15.35, 35.15], [-8.13, 12.42, 34.84], [-6.06, 15.38, 32.5], [-10.73, 11.84, 32.72], [-7.69, 10.17, 32.55], [-8.33, 12.53, 30.24], [-10.19, 9.88, 30.05], [0.57, 7.14, 50.92], [-1.5, 4.21, 50.5], [0.58, 7.14, 48.4], [0.98, 4.8, 48.33], [-1.92, 6.56, 48.37], [-1.5, 4.21, 46.12], [0.57, 7.14, 45.8], [-1.5, 4.22, 43.04], [0.57, 7.15, 42.72], [-1.5, 4.22, 40.48], [-1.91, 6.56, 40.48], [0.99, 4.8, 40.48], [0.57, 7.14, 38.23], [-1.5, 4.21, 37.92], [0.57, 7.15, 35.15], [-1.5, 4.21, 34.84], [0.53, 7.08, 32.62], [0.05, 9.41, 32.61], [-1.15, 1.95, 32.52], [-1.54, 4.1, 30.27], [0.38, 6.74, 30.13], [1.4, 2.45, 50.92], [3.48, 5.39, 50.5], [1.4, 2.45, 48.4], [-10.62, 11.83, 48.33], [-1.09, 1.87, 48.37], [3.48, 5.39, 46.12], [1.4, 2.45, 45.8], [3.47, 5.39, 43.04], [1.4, 2.46, 42.72], [3.47, 5.39, 40.48], [-1.08, 1.87, 40.48], [-10.62, 11.83, 40.48], [1.4, 2.46, 38.23], [3.47, 5.39, 37.92], [1.4, 2.46, 35.15], [3.48, 5.39, 34.84], [1.38, 2.46, 32.57], [1.13, 4.82, 32.9], [-8.51, 14.67, 32.57], [3.37, 5.35, 30.48], [1.36, 2.77, 30.15], [-4.41, 5.97, 50.92], [-2.33, 8.9, 50.5], [-4.4, 5.97, 48.4], [0.15, 9.49, 48.33], [-2.75, 11.25, 48.37], [-2.33, 8.9, 46.12], [-4.4, 5.97, 45.8], [-2.33, 8.91, 43.04], [-4.4, 5.97, 42.72], [-2.33, 8.91, 40.48], [-2.74, 11.25, 40.48], [0.16, 9.49, 40.48], [-4.4, 5.97, 38.23], [-2.33, 8.9, 37.92], [-4.4, 5.97, 35.15], [-2.33, 8.9, 34.84], [-4.4, 5.93, 32.62], [-4.77, 8.31, 32.55], [-1.94, 6.44, 32.63], [-2.28, 8.83, 30.38], [-4.4, 5.69, 30.05]], "relaxed_positions_A": [[-8.28, 12.17, 7.33], [-6.21, 13.31, 6.68], [-6.21, 14.69, 8.78], [-8.28, 16.14, 8.95], [-8.29, 11.77, 11.01], [-6.21, 13.23, 10.92], [-6.22, 14.66, 13.02], [-8.29, 16.12, 13.02], [-8.29, 11.72, 15.1], [-6.22, 13.19, 15.1], [-6.22, 14.66, 17.17], [-8.29, 16.12, 17.17], [-8.29, 11.72, 19.24], [-6.22, 13.19, 19.24], [-6.22, 14.66, 21.31], [-8.29, 16.12, 21.31], [-8.38, 11.81, 23.25], [-6.27, 13.18, 23.39], [-6.22, 14.52, 25.6], [-8.18, 16.15, 25.33], [-8.13, 11.81, 26.56], [-6.35, 13.1, 27.63], [-4.14, 6.3, 7.33], [-2.06, 7.45, 6.68], [-2.07, 8.83, 8.78], [-4.14, 10.28, 8.95], [-4.14, 5.91, 11.01], [-2.07, 7.37, 10.92], [-2.07, 8.79, 13.02], [-4.15, 10.26, 13.02], [-4.15, 5.86, 15.1], [-2.07, 7.33, 15.1], [-2.07, 8.79, 17.17], [-4.15, 10.26, 17.17], [-4.15, 5.86, 19.24], [-2.07, 7.33, 19.24], [-2.07, 8.79, 21.31], [-4.15, 10.26, 21.31], [-4.09, 5.83, 23.42], [-2.03, 7.33, 23.37], [-2.06, 8.88, 25.4], [-4.26, 10.14, 25.44], [-4.28, 6.18, 27.55], [-2.12, 7.52, 27.5], [-4.14, 12.17, 7.33], [-6.21, 7.45, 6.68], [-6.21, 8.83, 8.78], [-8.28, 10.28, 8.95], [-4.14, 11.77, 11.01], [-6.21, 7.37, 10.92], [-6.22, 8.79, 13.02], [-8.29, 10.26, 13.02], [-4.15, 11.72, 15.1], [-6.22, 7.33, 15.1], [-6.22, 8.79, 17.17], [-8.29, 10.26, 17.17], [-4.15, 11.72, 19.24], [-6.22, 7.33, 19.24], [-6.22, 8.79, 21.31], [-8.29, 10.26, 21.31], [-4.23, 11.67, 23.43], [-6.23, 7.17, 23.25], [-6.22, 8.54, 25.36], [-8.3, 9.97, 25.04], [-4.44, 11.42, 27.64], [-6.58, 7.17, 27.4], [0.01, 0.44, 7.33], [-10.36, 13.31, 6.68], [2.08, 2.96, 8.78], [0.01, 4.42, 8.95], [0.0, 0.05, 11.01], [-10.36, 13.23, 10.92], [2.07, 2.93, 13.02], [0.0, 4.4, 13.02], [0.0, 0.0, 15.1], [-10.36, 13.19, 15.1], [2.07, 2.93, 17.17], [0.0, 4.4, 17.17], [0.0, 0.0, 19.24], [-10.36, 13.19, 19.24], [2.07, 2.93, 21.31], [0.0, 4.4, 21.31], [-0.0, 0.08, 23.28], [-10.4, 13.31, 23.44], [2.1, 3.14, 25.54], [0.13, 4.7, 25.65], [0.27, 0.53, 26.8], [-10.0, 13.18, 27.38], [0.01, 6.3, 7.33], [2.08, 7.45, 6.68], [-2.07, 2.96, 8.78], [-4.14, 4.42, 8.95], [0.0, 5.91, 11.01], [2.08, 7.37, 10.92], [-2.07, 2.93, 13.02], [-4.15, 4.4, 13.02], [0.0, 5.86, 15.1], [2.07, 7.33, 15.1], [-2.07, 2.93, 17.17], [-4.15, 4.4, 17.17], [0.0, 5.86, 19.24], [2.07, 7.33, 19.24], [-2.07, 2.93, 21.31], [-4.15, 4.4, 21.31], [0.07, 5.91, 23.39], [2.12, 7.45, 23.46], [-1.94, 3.19, 25.5], [-4.12, 4.49, 25.57], [0.21, 6.56, 27.52], [-1.66, 1.81, 27.61], [-5.24, 10.65, 50.95], [-7.3, 7.72, 50.52], [-5.23, 10.65, 48.43], [-4.83, 8.31, 48.35], [-7.72, 10.07, 48.4], [-7.31, 7.72, 46.14], [-5.23, 10.65, 45.83], [-7.31, 7.73, 43.06], [-5.23, 10.66, 42.75], [-7.31, 7.73, 40.5], [-7.72, 10.07, 40.5], [-4.82, 8.31, 40.5], [-5.23, 10.66, 38.26], [-7.31, 7.72, 37.94], [-5.24, 10.66, 35.18], [-7.31, 7.73, 34.86], [-5.22, 10.68, 32.64], [-5.6, 13.01, 32.32], [-2.75, 11.28, 32.63], [-7.18, 7.85, 30.34], [-5.05, 10.4, 29.91], [-6.07, 15.34, 50.95], [-8.13, 12.41, 50.52], [-6.06, 15.34, 48.43], [-5.66, 13.0, 48.35], [-8.55, 14.76, 48.4], [-8.14, 12.41, 46.14], [-6.06, 15.34, 45.83], [-8.14, 12.42, 43.06], [-6.06, 15.35, 42.75], [-8.14, 12.42, 40.5], [-8.55, 14.76, 40.5], [-5.65, 13.0, 40.5], [-6.06, 15.34, 38.26], [-8.14, 12.41, 37.94], [-6.06, 15.35, 35.18], [-8.14, 12.41, 34.86], [-6.06, 15.37, 32.51], [-10.71, 11.84, 32.72], [-7.68, 10.15, 32.57], [-8.34, 12.53, 30.27], [-10.18, 9.84, 30.06], [0.56, 7.13, 50.95], [-1.5, 4.21, 50.52], [0.57, 7.14, 48.43], [0.98, 4.79, 48.35], [-1.92, 6.55, 48.4], [-1.5, 4.21, 46.14], [0.57, 7.14, 45.83], [-1.5, 4.21, 43.06], [0.57, 7.14, 42.75], [-1.5, 4.21, 40.5], [-1.92, 6.55, 40.5], [0.98, 4.79, 40.5], [0.57, 7.14, 38.26], [-1.5, 4.21, 37.94], [0.57, 7.14, 35.18], [-1.5, 4.21, 34.86], [0.53, 7.08, 32.67], [0.07, 9.42, 32.6], [-1.14, 1.92, 32.57], [-1.54, 4.09, 30.31], [0.37, 6.77, 30.13], [1.39, 2.45, 50.95], [3.47, 5.38, 50.52], [1.4, 2.45, 48.43], [-10.63, 11.83, 48.35], [-1.09, 1.86, 48.4], [3.47, 5.38, 46.14], [1.4, 2.45, 45.83], [3.47, 5.38, 43.06], [1.4, 2.45, 42.75], [3.47, 5.38, 40.5], [-1.09, 1.86, 40.5], [-10.62, 11.83, 40.5], [1.4, 2.45, 38.26], [3.47, 5.38, 37.94], [1.4, 2.45, 35.18], [3.47, 5.38, 34.86], [1.38, 2.46, 32.61], [1.12, 4.82, 32.85], [-8.52, 14.7, 32.6], [3.36, 5.35, 30.48], [1.35, 2.73, 30.17], [-4.41, 5.96, 50.95], [-2.33, 8.9, 50.52], [-4.4, 5.97, 48.43], [0.15, 9.48, 48.35], [-2.75, 11.24, 48.4], [-2.33, 8.9, 46.14], [-4.41, 5.96, 45.83], [-2.33, 8.9, 43.06], [-4.4, 5.97, 42.75], [-2.33, 8.9, 40.5], [-2.75, 11.24, 40.5], [0.15, 9.48, 40.5], [-4.4, 5.97, 38.26], [-2.33, 8.9, 37.94], [-4.41, 5.97, 35.18], [-2.33, 8.9, 34.86], [-4.41, 5.93, 32.66], [-4.79, 8.3, 32.54], [-1.95, 6.45, 32.66], [-2.28, 8.83, 30.38], [-4.41, 5.67, 30.06]], "largest_force_eV_per_A": 0.075}, "run_times": ["structure search with the learned potential PET-MAD and D3 (215 atoms): 227 s on 16 vCPUs (Intel Xeon).", "r²SCAN+rVV10 potentials and edges of a bulk crystal in our DFT code, 2 runs (2 to 7 atoms): 10 to 13 s each on 16 vCPUs (AMD EPYC, Intel Xeon).", "HSE06 band edges of a bulk crystal in our DFT code, 2 runs (2 to 7 atoms): 7 to 9 s each on 16 vCPUs (AMD EPYC, Intel Xeon).", "r²SCAN+rVV10 relaxation of a slab in our DFT code, 3 runs (105 to 215 atoms): 56 to 554 s each on 16 vCPUs (AMD EPYC).", "r²SCAN+rVV10 single point of a slab in our DFT code (215 atoms): 578 s on 60 vCPUs (Intel Xeon).", "r²SCAN+rVV10 single point of a slab in our DFT code, 2 runs (105 to 110 atoms): 155 to 284 s each on 16 vCPUs (AMD EPYC, Intel Xeon)."]}